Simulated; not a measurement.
{"formula": "Ac2RuO5", "space_group": "I4/m", "property": "orbital make-up of the electronic states", "method": {"name": "r²SCAN, with Löwdin's projections of the states", "program": "our DFT code", "known_error": "In our tests on 61 crystals, our DFT code and VASP agreed within 0.05 eV on a centre and 1 point on a share nine times in ten, but another choice of orbitals often changes a share by 10 to 60% of itself, and typically moves a centre by 0.1 eV, or by 0.3 for an early metal's d and 0.7 for a metal's p."}, "notes": ["Our DFT code projects the states on free atoms' orbitals, made orthogonal by Löwdin's method, and our own script averages over energy, so counts and shares are approximate.", "A shell's centre is the mean energy of the middle 80% of its filled states, over all its element's atoms, and its marks are the means around their 10% and 90% points. Its count includes its share of the bonds, so a formally empty shell has one too.", "What a shell has below the lowest energy that is counted, as in the 2s bands of N, O and F, is left out, so its count can be short.", "Energies are from the valence-band top, and states are counted down to −12 eV. A shell may have gaps between its marks, so its centre is a mean and needn't be a level. Weight in a distant band can pull a mark far out, and the centre too.", "The shares of the highest filled and the lowest empty state are means over any states that are degenerate with them. Those within 0.3 eV can differ, since a flatter band nearby can outweigh that state.", "The rest of the states lies in shells that aren't named, such as most elements' outer s, or in no orbital, as between the atoms. Most metals' empty p shells aren't projected on, so their neighbours' counts and shares take in part of that weight.", "The d shell of Ac is wide enough to take in part of the neighbours' states, so its weight in the filled states can be too high.", "The f shell of Ac is empty in the free atom, so its count is mixed in from other states, and its weight in the filled states depends much on the projection.", "r²SCAN puts the empty f levels of Ac too low, so their share of the lowest empty states can be too high.", "The values leave out spin–orbit coupling.", "The remaining notes are on the crystal's structure and ground state.", "The magnetic orders were compared without spin–orbit coupling, which is strong on Ru, and can change which is lowest.", "r²SCAN can choose the wrong magnetic order, or give one to a crystal that really has none."], "caution": "The crystal's structure or ground state is in some doubt; see the notes after the results.", "values": {"filled_shells": {"Ac 6d": {"electrons_per_atom": 1.0, "centre_eV": -2.74, "lower_mark_eV": -5.0, "upper_mark_eV": -1.2}, "Ac 5f": {"electrons_per_atom": 0.4, "centre_eV": -2.13, "lower_mark_eV": -4.6, "upper_mark_eV": -0.9}, "Ru 4d": {"electrons_per_atom": 5.9, "centre_eV": -4.33, "lower_mark_eV": -5.6, "upper_mark_eV": -0.5}, "O 2p": {"electrons_per_atom": 4.7, "centre_eV": -2.4, "lower_mark_eV": -4.9, "upper_mark_eV": -0.9}}, "shares_within_0.3_eV_of_the_valence_band_top_percent": {"O 2p": 50, "Ru 4d": 40, "Ac 6d": 4, "Ac 5f": 2, "the rest": 4}, "shares_within_0.3_eV_of_the_conduction_band_bottom_percent": {"Ru 4d": 61, "O 2p": 28, "Ac 6d": 5, "Ac 5f": 2, "the rest": 4}, "shares_of_the_highest_filled_state_percent": {"O 2p": 53, "Ru 4d": 38, "Ac 5f": 3, "Ac 6d": 2, "the rest": 4}, "shares_of_the_lowest_empty_state_percent": {"Ru 4d": 55, "O 2p": 27, "Ac 6d": 7, "Ac 5f": 5, "the rest": 7}}, "structure": {"cell": {"a": 9.194, "c": 6.145}, "sites": [["Ac", "8h", 0.1066, 0.315, 0], ["Ru", "4e", 0, 0, 0.321], ["O", "4d", 0, 0.5, 0.25], ["O", "16i", 0.0912, 0.8182, 0.2487]], "relaxed_in": "r²SCAN", "starting_structure": "a guess, made by putting other elements into another crystal's structure, and relaxing or resizing it with learned potentials"}, "ground_state": {"method": "r²SCAN", "program": "our DFT code", "energy_above_hull_meV_per_atom": 0, "magnetic_order": "antiferromagnetic"}, "notes_on_the_results": {"notes": ["The remaining notes are on the crystal's structure and ground state.", "Without a U, the gap in r²SCAN of a compound with moments on an open d shell can be several times too narrow."]}, "run_times": {"this_property": ["Our DFT code, r²SCAN single point with density of states (32 atoms, 36 k-points, 324-point k-mesh for the density of states, spin-polarised): 2.2 min on 16 vCPUs (AMD EPYC)."]}}